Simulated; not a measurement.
{"property": "wetting of a surface by a metal: the energies of its first pseudomorphic layers", "metal": "Ru", "substrate": "bare ZrN(100)", "series": ["Whole layers on bare ZrN(100), by the metal", "Whole layers of Ru, by the substrate"], "slab": "The slab was cut from the bulk crystal, with 8 atomic layers. The lowest 2 are held at the bulk's places. Its cell has 16 atoms. ", "method": "Plane-wave PAW DFT, with a dipole correction, a 15×15 k-mesh and 0.15 eV of Gaussian smearing, from which the energies are extrapolated to none. r²SCAN+rVV10 (cutoff 510 eV) chose the structures. PBEsol (510 eV), rev-vdW-DF2 (510 eV) and RPBE (510 eV) relaxed those again wherever they give a value, with no wider search. All are on r²SCAN+rVV10's lattice. In the DFT code each final energy had a search for lower electronic states with collinear spins, which doesn't try every magnetic order. There is no spin–orbit, zero-point or thermal term, and no vibrations were calculated. The free atom is in each method's lowest state, which needn't be the real atom's.", "search": "Each layer has one atom in the face's smallest cell. It was relaxed from several symmetric places on each of the lowest stacks so far. Each method then relaxed the best again from a shifted start with no symmetry, while the other places may be saddles. The face's smallest cell allows nothing with a longer period, such as a slightly denser or looser layer, a dislocation, a ripple, or an alloy or antiferromagnetic order within a layer, any of which could lie lower. The clean face is unreconstructed too, which favours wetting where the real one reconstructs.", "definitions": "A layer's energy is the best stack's with it less the best without it, for each atom, over the unstrained bulk metal. If the first is negative, a whole layer is lower than large islands on this bare surface, so the metal wets it in equilibrium. If it's positive, this pseudomorphic layer alone doesn't wet.", "known_errors": "This method missed our own mark against measurements. In r²SCAN+rVV10 the first layer's sign gave the observed growth in 29 of 35 pairs, and wrongly said 'wets' in 1 and 'does not wet' in 5, while guessing that metals alone are wetted gets 29. Most of the latter misses are cobalt's. Real growth needn't be in equilibrium, and no nitride or carbide was among those pairs. On twelve of their own faces, metals' layers, which should be zero, were within 0.04 eV of it (about 1% of their cohesive energies). The smallest cell can hold a layer that isn't stable. ", "layers'_energies_over_the_bulk_metal_eV": {"layer 1": {"r²SCAN+rVV10": 1.6, "PBEsol": 1.8, "rev-vdW-DF2": 1.63, "RPBE": 1.53}, "layer 2": {"r²SCAN+rVV10": 0.36, "PBEsol": 0.3, "rev-vdW-DF2": 0.3, "RPBE": 0.31}, "layer 3": {"r²SCAN+rVV10": 0.19, "PBEsol": 0.33, "rev-vdW-DF2": 0.27, "RPBE": 0.21}}, "agreement_on_the_sign": {"layer 1": "all 4 methods agree", "layer 2": "all 4 methods agree", "layer 3": "all 4 methods agree"}, "first_layer's_change_of_the_surface_energy_J_per_m2": {"r²SCAN+rVV10": 2.45, "PBEsol": 2.76, "rev-vdW-DF2": 2.49, "RPBE": 2.35}, "first_layer's_binding_against_free_atoms_eV": {"r²SCAN+rVV10": 5.07, "PBEsol": 5.96, "rev-vdW-DF2": 5.53, "RPBE": 4.44}, "free_atom's_unpaired_electrons": {"r²SCAN+rVV10": 4.0, "PBEsol": 4.0, "rev-vdW-DF2": 4.0, "RPBE": 4.0}, "bulk_metal_cohesive_energy_eV": {"r²SCAN+rVV10": 6.67, "PBEsol": 7.77, "rev-vdW-DF2": 7.16, "RPBE": 5.98}, "in_r²SCAN+rVV10": {"surface_cell_ang": [[2.693, -1.795], [1.795, 2.693]], "bulk_metal": "hcp, with a = 2.697 Å and c = 4.253 Å", "principal_strains_of_the_layers_percent": {"against bcc (100) at the same volume per atom": [8.2, 8.2]}, "clean_slab": {"work_function_eV": 2.23}, "with 1 layer": {"neighbours_beneath_from_the_first_layer_up": ["1 N at 1.98 Å, and straight above N at a depth of 1.98 Å"], "top_layer's_other_places_over_this_one_eV": {"2 Zr at 2.71 Å and 2 N at 2.91 Å": 1.34, "1 Zr at 2.26 Å, and straight above Zr at a depth of 2.26 Å": 1.43}, "bader_charges_from_the_first_layer_up_e": [-0.4], "Hirshfeld_moments_from_the_first_layer_up_muB": [0.0], "top_layer's_d_band_centre_within_-10_to_8_eV_of_the_Fermi_level_eV": -0.9, "work_function_eV": 3.45, "atoms_ang": ["Zr 0.000 0.000 2.000", "N 2.244 0.449 2.000", "N 0.000 0.000 4.289", "Zr 2.244 0.449 4.289", "Zr 0.000 0.000 6.580", "N 2.244 0.449 6.587", "N 0.000 0.000 8.869", "Zr 2.244 0.449 8.874", "Zr 0.000 0.000 11.176", "N 2.244 0.449 11.142", "N 0.000 0.000 13.481", "Zr 2.244 0.449 13.417", "Zr 0.000 0.000 15.754", "N 2.244 0.449 15.774", "Zr 2.244 0.449 18.197", "N 0.000 0.000 17.871", "Ru 0.000 0.000 19.853"]}, "with 2 layers": {"neighbours_beneath_from_the_first_layer_up": ["1 N at 2.09 Å, and straight above N at a depth of 2.09 Å", "4 Ru at 2.57 Å, and straight above Zr at a depth of 3.09 Å"], "bader_charges_from_the_first_layer_up_e": [-0.15, -0.1], "Hirshfeld_moments_from_the_first_layer_up_muB": [0.82, 1.5], "top_layer's_d_band_centre_within_-10_to_8_eV_of_the_Fermi_level_eV": -1.38, "work_function_eV": 4.58, "atoms_ang": ["Zr 0.000 0.000 2.000", "N 2.244 0.449 2.000", "N 0.000 0.000 4.289", "Zr 2.244 0.449 4.289", "Zr 0.000 0.000 6.589", "N 2.244 0.449 6.580", "N 0.000 0.000 8.870", "Zr 2.244 0.449 8.869", "Zr 0.000 0.000 11.162", "N 2.244 0.449 11.159", "N 0.000 0.000 13.438", "Zr 2.244 0.449 13.446", "Zr 0.000 0.000 15.705", "N 2.244 0.449 15.798", "Zr 2.244 0.449 18.102", "N 0.000 0.000 17.930", "Ru 0.000 0.000 20.022", "Ru 2.244 0.449 21.194"]}, "with 3 layers": {"neighbours_beneath_from_the_first_layer_up": ["1 N at 2.09 Å, and straight above N at a depth of 2.09 Å", "4 Ru at 2.72 Å, and straight above Zr at a depth of 3.28 Å", "4 Ru at 2.54 Å and 1 Ru at 2.56 Å, and straight above Ru at a depth of 2.56 Å"], "bader_charges_from_the_first_layer_up_e": [-0.24, 0.01, -0.09], "Hirshfeld_moments_from_the_first_layer_up_muB": [0.63, 0.97, 0.75], "top_layer's_d_band_centre_within_-10_to_8_eV_of_the_Fermi_level_eV": -1.32, "work_function_eV": 4.33, "atoms_ang": ["Zr 0.000 0.000 2.000", "N 2.244 0.449 2.000", "N 0.000 0.000 4.289", "Zr 2.244 0.449 4.289", "Zr 0.000 0.001 6.583", "N 2.245 0.449 6.586", "N 0.001 0.001 8.872", "Zr 2.245 0.450 8.872", "Zr 0.001 0.002 11.177", "N 2.245 0.451 11.146", "N 0.002 0.002 13.470", "Zr 2.246 0.451 13.426", "Zr 0.002 0.003 15.744", "N 2.246 0.452 15.790", "Zr 2.247 0.452 18.175", "N 0.002 0.004 17.894", "Ru 0.003 0.004 19.987", "Ru 2.247 0.454 21.454", "Ru 4.492 0.902 22.546"]}}, "run_times": ["r²SCAN+rVV10 relaxation of a clean slab (16 atoms): 335 s on 16 vCPUs (Intel Xeon).", "r²SCAN+rVV10 relaxation of whole layers, with the search for lower states, in the DFT code, 4 runs (17 to 18 atoms): 379 to 3,820 s each on 8 vCPUs (AMD EPYC, Intel Xeon).", "r²SCAN+rVV10 relaxation of whole layers from a shifted start, with no symmetry, in the DFT code, 4 runs (17 to 18 atoms): 478 to 1,411 s each on 8 vCPUs (AMD EPYC, Intel Xeon).", "PBEsol relaxation of a clean slab (16 atoms): 60 s on 16 vCPUs (Intel Xeon).", "PBEsol relaxation of whole layers, with the search for lower states, in the DFT code, 3 runs (17 to 19 atoms): 80 to 336 s each on 16 vCPUs (AMD EPYC, Intel Xeon).", "PBEsol relaxation of whole layers from a shifted start, with no symmetry, in the DFT code, 3 runs (17 to 19 atoms): 58 to 232 s each on 16 vCPUs (AMD EPYC, Intel Xeon).", "rev-vdW-DF2 relaxation of a clean slab (16 atoms): 21 s on 16 vCPUs (AMD EPYC).", "rev-vdW-DF2 relaxation of whole layers, with the search for lower states, in the DFT code, 3 runs (17 to 19 atoms): 70 to 838 s each on 16 vCPUs (AMD EPYC, Intel Xeon).", "rev-vdW-DF2 relaxation of whole layers from a shifted start, with no symmetry, in the DFT code, 3 runs (17 to 19 atoms): 61 to 112 s each on 16 vCPUs (AMD EPYC).", "RPBE relaxation of a clean slab (16 atoms): 52 s on 16 vCPUs (Intel Xeon).", "RPBE relaxation of whole layers, with the search for lower states, in the DFT code, 3 runs (17 to 19 atoms): 53 to 426 s each on 16 vCPUs (AMD EPYC, Intel Xeon).", "RPBE relaxation of whole layers from a shifted start, with no symmetry, in the DFT code, 3 runs (17 to 19 atoms): 64 to 834 s each on 16 vCPUs (AMD EPYC, Intel Xeon).", "r²SCAN+rVV10 relaxation of whole layers, with the search for lower states, in the DFT code, 4 runs (18 to 19 atoms): 560 to 1,555 s each on 16 vCPUs (AMD EPYC, Intel Xeon).", "r²SCAN+rVV10 relaxation of whole layers from a shifted start, with no symmetry, in the DFT code, 3 runs (19 atoms): 274 to 1,135 s each on 16 vCPUs (AMD EPYC, Intel Xeon).", "r²SCAN+rVV10 single point of a clean slab, with the search for lower states, in the DFT code (16 atoms): 161 s on 16 vCPUs (AMD EPYC).", "r²SCAN+rVV10 states of a free atom in the DFT code (1 atoms): 43 s on 8 vCPUs (AMD EPYC).", "r²SCAN+rVV10 relaxation of a bulk metal in the DFT code (2 atoms): 17 s on 8 vCPUs (AMD EPYC).", "PBEsol single point of a clean slab, with the search for lower states, in the DFT code (16 atoms): 219 s on 16 vCPUs (Intel Xeon).", "PBEsol states of a free atom in the DFT code (1 atoms): 14 s on 8 vCPUs (AMD EPYC).", "PBEsol relaxation of a bulk metal in the DFT code (2 atoms): 10 s on 8 vCPUs (AMD EPYC).", "rev-vdW-DF2 single point of a clean slab, with the search for lower states, in the DFT code (16 atoms): 340 s on 16 vCPUs (Intel Xeon).", "rev-vdW-DF2 states of a free atom in the DFT code (1 atoms): 30 s on 8 vCPUs (AMD EPYC).", "rev-vdW-DF2 relaxation of a bulk metal in the DFT code (2 atoms): 11 s on 8 vCPUs (AMD EPYC).", "RPBE single point of a clean slab, with the search for lower states, in the DFT code (16 atoms): 247 s on 16 vCPUs (Intel Xeon).", "RPBE states of a free atom in the DFT code (1 atoms): 18 s on 8 vCPUs (AMD EPYC).", "RPBE relaxation of a bulk metal in the DFT code (2 atoms): 10 s on 8 vCPUs (AMD EPYC)."]}